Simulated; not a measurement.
{"material": "F-43m AlP(110) on F-43m ZnTe(110)", "family": "junctions of semiconductors and insulators", "design": {"substrate": "ZnTe", "film": "AlP", "fit": 1}, "method": "One abrupt interface between two stoichiometric slabs in vacuum, at 0 K, with the film strained to the substrate. Indices are on the axes of each space group's standard setting. Each crystal was relaxed beforehand in r²SCAN+rVV10 in VASP. The learned potential PET-MAD ranked its faces and endings, and with D3 chose the arrangement, and but for magnetic metals and some other magnets set the film's thinning and inner displacements and each slab's far face, which DFT holds as they are. r²SCAN+rVV10 in our DFT code (PAW, 480 eV, dipole correction) relaxed up to 6 Å on each side of the interface, and the same atoms of each slab alone, for up to three pairs of endings. The values are those of the pair with the highest work of separation less the cost of its two cuts, which is the potential's less what the bare slabs gain in DFT. Band edges are those of the unstrained bulk crystals in HSE06, plus any spin–orbit shift from r²SCAN in VASP, lined up by the atoms' potentials in each slab's middle, and followed to the interface along any field there.", "check_against_measurements": {"summary": "The valence offsets were compared with published measurements on 103 pairs, whatever face was measured, and the conduction offsets on 40, many of them derived from measured gaps. They were 0.91 and 0.93 eV off (root mean square). Half of the valence offsets were within 0.38 eV, but 19 missed by over 1 eV, and the worst by 3.9 eV. Sorted afterwards, those with a face that is said to be made neutral by a partly filled plane, or with a warning of a field, did no better than predicting no change, and those with a gap of over 6 eV were about 1.2 eV off. The work and the dipole are unchecked. About a fifth of the library was added after this comparison: most of its magnets, ordered alloys and semimetals, every crystal of over 24 atoms, and those with Pr, Nd or a noble gas.", "properties": {"valence offset": {"bar": "missed, with a mean error in a change of 0.92 eV, against a bar of 0.35 and 1.76 for predicting no change", "least_change_taken_as_resolved": "0.95 eV"}, "conduction offset": {"bar": "missed, with a mean error in a change of 0.70 eV, against a bar of 0.35 and 1.42 for predicting no change", "least_change_taken_as_resolved": "0.95 eV"}}}, "known_limit": "Our DFT code often warns that a k-mesh, which is shifted off Γ, lacks the crystal's symmetry. For 107 bulk crystals with that warning, the HSE06 gaps were within 0.1 eV of VASP's. Its effect on the slabs is untested.", "warnings": ["Nothing tests how far the two crystals would react in time, or whether this interface could be grown. Other faces, endings or oxygen contents can give very different values."], "substrate": {"formula": "ZnTe", "space_group": "F-43m", "lattice_lengths_A": [6.085, 6.085, 6.085], "face": "(110)", "cells_in_the_ending": 1, "outer_planes_before_relaxing": "ZnTe, ZnTe at 2.2 Å", "on_the_relaxed_bare_face": "each element's outermost atom lies at a depth of 0.0 Å for Te and 0.7 Å for Zn", "hse06_gap_eV": 2.03, "r2scan_rvv10_gap_without_spin_orbit_coupling_eV": 1.83, "spin_orbit_coupling_included": true, "bare_ionisation_energy_eV": 5.37, "bare_electron_affinity_eV": 3.34}, "film": {"formula": "AlP", "space_group": "F-43m", "lattice_lengths_A": [5.464, 5.464, 5.464], "face": "(110)", "cells_in_the_ending": 1, "outer_planes_before_relaxing": "AlP, AlP at 1.9 Å", "on_the_relaxed_bare_face": "each element's outermost atom lies at a depth of 0.0 Å for P and 0.6 Å for Al", "note": "The lattice lengths are the unstrained crystal's, and the bare levels the strained film's.", "hse06_gap_eV": 2.27, "r2scan_rvv10_gap_without_spin_orbit_coupling_eV": 1.86, "spin_orbit_coupling_included": false, "bare_ionisation_energy_eV": 6.09, "bare_electron_affinity_eV": 3.82}, "fit": "4 cells of AlP(110) on 3 of ZnTe(110), with [1-10] along [1-1-2], in 78.6 Å² and 134 atoms; the film is strained by −3.5% and −3.5% in the plane and +2.4% along its normal", "values": {"valence_offset_eV": -0.6, "conduction_offset_eV": -0.37, "work_of_separation_J_per_m2": 0.42, "shortest_distance_across_A": 2.33, "interface_dipole_eV": 0.11, "alignment": "staggered (type II), with the lower conduction edge in AlP and the higher valence edge in ZnTe"}, "standard_errors": {}, "definitions": {"valence_offset_eV": "The film's valence edge less the substrate's.", "conduction_offset_eV": "The film's conduction edge less the substrate's.", "work_of_separation_J_per_m2": "The energy to part the interface into two relaxed slabs, with the film still strained.", "shortest_distance_across_A": "The shortest distance between an atom of the substrate and one of the film.", "interface_dipole_eV": "How far joining raises the film's levels against the substrate's, from where a common vacuum level puts them."}, "search": ["the learned potential PET-MAD, with D3's dispersion, relaxed 32 placings, and has a work of separation of 0.43 J/m² for this one", "ZnTe ends, before relaxing and in one cell of its face, in ZnTe, ZnTe at 2.2 Å", "AlP ends, before relaxing and in one cell of its face, in AlP, AlP at 1.9 Å"], "other_endings": [], "bonding": "shortest distance across 2.33 Å (P–Zn, the film's atom first); contacts within 1.17 times their covalent radii and 0.7 Å of both atoms' shortest: P–Zn 2.5 per nm² at 2.33–2.42 Å, Al–Zn 1.3 per nm² at 2.42 Å, P–Te 1.3 per nm² at 2.50 Å, Al–Te 2.5 per nm² at 2.68–2.70 Å", "structure": {"cell_A": [[4.303, 6.085, 0.0], [-8.606, 6.085, 0.0], [0.0, 0.0, 51.2]], "symbols": "Zn Te Zn Te Zn Te Zn Te Zn Te Zn Te Zn Te Zn Te Zn Te Zn Te Zn Te Zn Te Zn Te Zn Te Zn Te Zn Te Zn Te Zn Te Zn Te Zn Te Zn Te Zn Te Zn Te Zn Te Zn Te Zn Te Zn Te Al P Al P Al P Al P Al P Al P Al P Al P Al P Al P Al P Al P Al P Al P Al P Al P Al P Al P Al P Al P Al P Al P Al P Al P Al P Al P Al P Al P Al P Al P Al P Al P Al P Al P Al P Al P Al P Al P Al P Al P", "substrate_atoms": 54, "positions_from_the_learned_potential_A": [[-4.31, 5.62, 7.53], [-2.15, 10.49, 6.8], [-2.15, 9.14, 9.07], [-4.31, 7.61, 9.17], [-4.3, 12.16, 11.32], [-2.15, 10.63, 11.27], [-2.15, 9.13, 13.44], [-4.3, 7.61, 13.44], [-4.3, 6.09, 15.59], [-2.15, 10.65, 15.59], [-2.15, 9.13, 17.74], [-4.3, 7.61, 17.74], [-4.26, 6.12, 19.91], [-6.43, 4.65, 19.82], [-2.07, 9.21, 21.91], [-4.31, 7.83, 21.92], [-4.27, 6.82, 24.33], [-5.98, 4.66, 24.01], [-4.31, 11.7, 7.53], [2.15, 4.4, 6.8], [2.15, 3.06, 9.07], [-0.0, 1.53, 9.17], [0.0, 6.07, 11.32], [2.15, 4.55, 11.27], [-6.45, 9.13, 13.44], [-0.0, 1.52, 13.44], [0.0, 0.0, 15.59], [2.15, 4.56, 15.59], [2.15, 3.04, 17.74], [-0.0, 1.52, 17.74], [-0.01, 0.02, 19.92], [2.13, 4.57, 19.85], [1.98, 3.0, 21.93], [0.04, 1.28, 22.23], [-4.14, 11.45, 24.39], [1.86, 4.71, 23.95], [-0.01, 5.62, 7.53], [-2.15, 4.4, 6.8], [-2.15, 3.06, 9.07], [-0.0, 7.61, 9.17], [-4.3, 6.07, 11.32], [-2.15, 4.55, 11.27], [-2.15, 3.04, 13.44], [0.0, 7.61, 13.44], [-0.0, 6.09, 15.59], [-2.15, 4.56, 15.59], [-2.15, 3.04, 17.74], [-0.0, 7.61, 17.74], [-0.02, 6.05, 19.85], [-2.15, 4.51, 19.98], [-2.06, 2.8, 22.04], [-0.03, 7.61, 21.95], [-0.15, 6.38, 24.25], [-2.13, 4.63, 24.0], [-3.49, 9.61, 43.75], [-3.65, 7.44, 44.4], [-2.76, 6.81, 42.29], [-4.87, 10.58, 42.16], [-3.82, 9.83, 40.19], [-3.77, 7.52, 40.25], [-2.76, 6.8, 38.25], [-4.87, 10.57, 38.25], [-3.84, 9.84, 36.27], [-3.79, 7.53, 36.27], [-2.76, 6.8, 34.3], [-4.87, 10.57, 34.29], [-3.84, 9.84, 32.32], [-3.79, 7.53, 32.32], [-2.75, 6.79, 30.37], [-4.88, 10.59, 30.38], [-3.7, 9.83, 28.52], [-3.8, 7.54, 28.45], [-2.97, 6.89, 26.37], [-4.66, 10.5, 26.55], [0.81, 6.57, 43.75], [0.66, 4.39, 44.4], [1.54, 3.77, 42.29], [-0.56, 7.54, 42.16], [0.49, 6.79, 40.19], [0.54, 4.47, 40.25], [1.54, 3.76, 38.25], [-0.57, 7.53, 38.25], [0.47, 6.8, 36.27], [0.51, 4.49, 36.27], [1.54, 3.76, 34.3], [-0.57, 7.53, 34.29], [0.47, 6.8, 32.32], [0.51, 4.49, 32.32], [1.53, 3.75, 30.32], [-0.56, 7.52, 30.32], [0.36, 6.78, 28.28], [0.54, 4.47, 28.28], [1.76, 3.66, 26.41], [-0.66, 7.44, 26.26], [-5.65, 6.57, 43.75], [-5.8, 4.39, 44.4], [-4.92, 3.77, 42.29], [-7.02, 7.54, 42.16], [-5.97, 6.79, 40.19], [-5.92, 4.47, 40.25], [-4.91, 3.76, 38.25], [-7.02, 7.53, 38.25], [-5.99, 6.8, 36.27], [-5.94, 4.49, 36.27], [-4.91, 3.76, 34.3], [-7.02, 7.53, 34.29], [-5.99, 6.8, 32.32], [-5.94, 4.49, 32.32], [-4.86, 3.75, 30.36], [-7.03, 7.52, 30.32], [-6.0, 6.83, 28.3], [-5.83, 4.5, 28.37], [-5.02, 3.66, 26.3], [-6.92, 7.45, 26.2], [-1.34, 3.52, 43.75], [-1.5, 1.35, 44.4], [-0.61, 0.72, 42.29], [-2.72, 4.49, 42.16], [-1.66, 3.75, 40.19], [-1.62, 1.43, 40.25], [-0.61, 0.71, 38.25], [-2.72, 4.49, 38.25], [-1.68, 3.76, 36.27], [-1.64, 1.45, 36.27], [-0.61, 0.71, 34.3], [-2.72, 4.49, 34.29], [-1.68, 3.76, 32.32], [-1.64, 1.45, 32.32], [-0.62, 0.72, 30.38], [-2.67, 4.48, 30.32], [-1.65, 3.76, 28.31], [-1.75, 1.47, 28.45], [-0.26, 0.55, 27.01], [-2.85, 4.5, 26.4]], "relaxed_positions_A": [[-4.31, 5.62, 7.53], [-2.15, 10.49, 6.8], [-2.15, 9.14, 9.07], [-4.31, 7.61, 9.17], [-4.3, 12.16, 11.32], [-2.15, 10.63, 11.27], [-2.15, 9.13, 13.44], [-4.3, 7.61, 13.44], [-4.3, 6.09, 15.59], [-2.15, 10.65, 15.59], [-2.15, 9.13, 17.74], [-4.3, 7.61, 17.74], [-4.26, 6.12, 19.92], [-6.43, 4.65, 19.81], [-2.07, 9.21, 21.91], [-4.31, 7.83, 21.93], [-4.28, 6.86, 24.34], [-5.98, 4.67, 24.01], [-4.31, 11.7, 7.53], [2.15, 4.4, 6.8], [2.15, 3.06, 9.07], [-0.0, 1.53, 9.17], [0.0, 6.07, 11.32], [2.15, 4.55, 11.27], [-6.45, 9.13, 13.44], [0.0, 1.52, 13.44], [0.0, 0.0, 15.59], [2.15, 4.56, 15.59], [2.15, 3.04, 17.74], [0.0, 1.52, 17.74], [-0.01, 0.02, 19.92], [2.13, 4.57, 19.84], [1.97, 2.99, 21.91], [0.04, 1.27, 22.22], [-4.16, 11.39, 24.34], [1.85, 4.69, 23.94], [-0.01, 5.62, 7.53], [-2.15, 4.4, 6.8], [-2.15, 3.06, 9.07], [-0.0, 7.61, 9.17], [-4.3, 6.07, 11.32], [-2.15, 4.55, 11.27], [-2.15, 3.04, 13.44], [0.0, 7.61, 13.44], [0.0, 6.09, 15.59], [-2.15, 4.56, 15.59], [-2.15, 3.04, 17.74], [0.0, 7.61, 17.74], [-0.03, 6.04, 19.84], [-2.15, 4.5, 19.98], [-2.07, 2.78, 22.03], [-0.04, 7.6, 21.95], [-0.15, 6.38, 24.26], [-2.09, 4.58, 24.03], [-3.49, 9.61, 43.79], [-3.64, 7.44, 44.44], [-2.76, 6.81, 42.34], [-4.86, 10.58, 42.21], [-3.81, 9.84, 40.24], [-3.76, 7.52, 40.29], [-2.76, 6.8, 38.29], [-4.86, 10.58, 38.29], [-3.83, 9.85, 36.32], [-3.79, 7.54, 36.32], [-2.76, 6.8, 34.34], [-4.86, 10.58, 34.34], [-3.83, 9.85, 32.36], [-3.79, 7.54, 32.36], [-2.75, 6.79, 30.4], [-4.88, 10.59, 30.41], [-3.7, 9.85, 28.53], [-3.8, 7.55, 28.46], [-2.97, 6.9, 26.37], [-4.66, 10.51, 26.54], [0.81, 6.57, 43.79], [0.66, 4.4, 44.44], [1.54, 3.77, 42.34], [-0.56, 7.54, 42.21], [0.49, 6.79, 40.24], [0.54, 4.48, 40.29], [1.55, 3.76, 38.29], [-0.56, 7.54, 38.29], [0.47, 6.8, 36.32], [0.51, 4.49, 36.32], [1.55, 3.76, 34.34], [-0.56, 7.54, 34.34], [0.47, 6.8, 32.36], [0.51, 4.49, 32.36], [1.52, 3.76, 30.34], [-0.55, 7.52, 30.35], [0.36, 6.79, 28.29], [0.54, 4.48, 28.29], [1.76, 3.67, 26.43], [-0.66, 7.45, 26.27], [-5.64, 6.57, 43.79], [-5.79, 4.4, 44.44], [-4.91, 3.77, 42.34], [-7.01, 7.54, 42.21], [-5.96, 6.79, 40.24], [-5.92, 4.48, 40.29], [-4.91, 3.76, 38.29], [-7.02, 7.54, 38.29], [-5.98, 6.8, 36.32], [-5.94, 4.49, 36.32], [-4.91, 3.76, 34.34], [-7.02, 7.54, 34.34], [-5.98, 6.8, 32.36], [-5.94, 4.49, 32.36], [-4.86, 3.76, 30.38], [-7.02, 7.52, 30.35], [-6.0, 6.84, 28.32], [-5.83, 4.5, 28.38], [-5.03, 3.67, 26.3], [-6.91, 7.46, 26.21], [-1.34, 3.53, 43.79], [-1.49, 1.35, 44.44], [-0.61, 0.73, 42.34], [-2.71, 4.5, 42.21], [-1.66, 3.75, 40.24], [-1.61, 1.43, 40.29], [-0.6, 0.72, 38.29], [-2.71, 4.49, 38.29], [-1.68, 3.76, 36.32], [-1.64, 1.45, 36.32], [-0.6, 0.72, 34.34], [-2.71, 4.49, 34.34], [-1.68, 3.76, 32.36], [-1.64, 1.45, 32.36], [-0.62, 0.73, 30.4], [-2.66, 4.48, 30.35], [-1.66, 3.77, 28.33], [-1.75, 1.47, 28.46], [-0.26, 0.56, 27.0], [-2.86, 4.52, 26.41]], "largest_force_eV_per_A": 0.041}, "run_times": ["structure search with the learned potential PET-MAD and D3 (134 atoms): 183 s on 16 vCPUs (Intel Xeon).", "r²SCAN+rVV10 potentials and edges of a bulk crystal in our DFT code, 2 runs (2 atoms): 4 to 12 s each on 16 vCPUs (AMD EPYC).", "HSE06 band edges of a bulk crystal in our DFT code, 2 runs (2 atoms): 4 to 26 s each on 16 vCPUs (AMD EPYC, Intel Xeon).", "r²SCAN+rVV10 relaxation of a slab in our DFT code, 3 runs (54 to 134 atoms): 31 to 145 s each on 16 vCPUs (AMD EPYC).", "r²SCAN+rVV10 single point of a slab in our DFT code, 3 runs (54 to 134 atoms): 20 to 94 s each on 16 vCPUs (AMD EPYC)."]}